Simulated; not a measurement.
{"series": "Adsorption of the methylchlorosilanes on hydroxylated monoclinic HfO₂(-111), with 2.3 terminal OH and 2.3 bridging OH per nm², beyond DFT", "what_changes": "the number of Cl", "about": "These values are gathered from the members' own records, and the series may have further members that aren't given here. A pair of members is compared in the methods that have both. The methods disagree on it if two put it in opposite orders, each by more than any stated margin, and it's otherwise too close to tell if one is within that margin. Signs are counted likewise. A percentage is null where the mean size is within the margin. Agreement between methods doesn't show that they're right.", "quantities": [{"quantity": "adsorption energy, in eV", "methods_and_checks": ["Plane-wave PAW DFT, with one adsorbate in a periodic slab's cell. A learned potential proposed the poses, r²SCAN+rVV10 relaxed the best, and the other functionals took its lowest structure, which they relaxed again on metals and left as it was elsewhere, so another form may be lower in them. Each value is for the lowest structure found in which the adsorbate stays whole, counted from the clean slab and the free adsorbate, and is negative for binding. A member that reacted in every start, or in effect in its lowest structure, is missing. Reactions weren't searched for and no barrier was calculated, so a member with no remark on a lower product may be only metastable too. Members can also differ in their cell, as each one's coverage shows, and unlike surfaces in their slab's thickness and in how fully they're ended. The methods beyond DFT are single points on r²SCAN+rVV10's structures. The RPA takes the whole slab and PBEsol's orbitals, and rSE adds renormalised single excitations. A CCSD(T)-corrected value is RPA+rSE's on the slab, or failing that r²SCAN+rVV10's, plus CCSD(T)'s difference from it on a capped cluster."], "members": [{"member": "SiMe3Cl", "note": "0.8 per nm²; Cl bonded to the surface's Hf at 2.85 Å; the search also met a lower product of a reaction, at -1.88 eV in r²SCAN+rVV10; in r²SCAN+rVV10 its class is unchecked against measurements; in RPA+rSE its class is unchecked against measurements", "RPA+rSE": -0.83, "RPA": -0.64, "r²SCAN+rVV10": -0.85, "rev-vdW-DF2": -0.68, "RPBE-D3": -0.7, "HSE06-D3": -0.95, "ωB97M-V": -0.9}, {"member": "SiCl4", "note": "0.8 per nm²; Cl bonded to the surface's Hf at 2.58 Å, hydrogen-bonded; the search also met a lower product of a reaction, at -2.70 eV in r²SCAN+rVV10; in r²SCAN+rVV10 its class is unchecked against measurements; its own record has a doubt; in RPA+rSE its class is unchecked against measurements", "RPA+rSE": -1.27, "RPA": -1.12, "r²SCAN+rVV10": -1.46, "rev-vdW-DF2": -1.08, "RPBE-D3": -0.7, "HSE06-D3": -1.72, "ωB97M-V": -1.51}], "agreement": {"margin": 0.05, "all methods": {"on_each_member's_sign": {"agree": 2, "disagree": 0}, "on_each_pair's_order": {"agree": 0, "disagree": 0, "too_close_to_tell": 1}}, "RPA against RPA+rSE": {"on_each_member's_sign": {"agree": 2, "disagree": 0}, "on_each_pair's_order": {"agree": 1, "disagree": 0}, "mean_difference": 0.17, "mean_absolute_difference_as_percent_of_the_mean_size": 16.2, "mean_absolute_difference_in_changes_between_members_as_percent_of_their_mean_size": 9.1}, "r²SCAN+rVV10 against RPA+rSE": {"on_each_member's_sign": {"agree": 2, "disagree": 0}, "on_each_pair's_order": {"agree": 1, "disagree": 0}, "mean_difference": -0.105, "mean_absolute_difference_as_percent_of_the_mean_size": 10.0, "mean_absolute_difference_in_changes_between_members_as_percent_of_their_mean_size": 38.6}, "rev-vdW-DF2 against RPA+rSE": {"on_each_member's_sign": {"agree": 2, "disagree": 0}, "on_each_pair's_order": {"agree": 1, "disagree": 0}, "mean_difference": 0.17, "mean_absolute_difference_as_percent_of_the_mean_size": 16.2, "mean_absolute_difference_in_changes_between_members_as_percent_of_their_mean_size": 9.1}, "RPBE-D3 against RPA+rSE": {"on_each_member's_sign": {"agree": 2, "disagree": 0}, "on_each_pair's_order": {"agree": 0, "disagree": 0, "too_close_to_tell": 1}, "mean_difference": 0.35, "mean_absolute_difference_as_percent_of_the_mean_size": 33.3, "mean_absolute_difference_in_changes_between_members_as_percent_of_their_mean_size": 100.0}, "HSE06-D3 against RPA+rSE": {"on_each_member's_sign": {"agree": 2, "disagree": 0}, "on_each_pair's_order": {"agree": 1, "disagree": 0}, "mean_difference": -0.285, "mean_absolute_difference_as_percent_of_the_mean_size": 27.1, "mean_absolute_difference_in_changes_between_members_as_percent_of_their_mean_size": 75.0}, "ωB97M-V against RPA+rSE": {"on_each_member's_sign": {"agree": 2, "disagree": 0}, "on_each_pair's_order": {"agree": 1, "disagree": 0}, "mean_difference": -0.155, "mean_absolute_difference_as_percent_of_the_mean_size": 14.8, "mean_absolute_difference_in_changes_between_members_as_percent_of_their_mean_size": 38.6}}}]}